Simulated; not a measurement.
{"material": "P6/mmm ThIr₅(10-10) on Fm-3m PbSe(111)", "family": "metals on semiconductors and insulators", "design": {"substrate": "PbSe", "film": "ThIr5", "fit": 1}, "method": "One abrupt interface between two stoichiometric slabs in vacuum, at 0 K, with the film strained to the substrate. Indices are on the axes of each space group's standard setting. Each crystal was relaxed beforehand in r²SCAN+rVV10 in VASP. The learned potential PET-MAD ranked its faces and endings, and with D3 chose the arrangement, and but for magnetic metals and some other magnets set the film's thinning and inner displacements and each slab's far face, which DFT holds as they are. r²SCAN+rVV10 in our DFT code (PAW, 480 eV, dipole correction) relaxed up to 6 Å on each side of the interface, and the same atoms of each slab alone, for up to three pairs of endings. The values are those of the pair with the highest work of separation less the cost of its two cuts, which is the potential's. Band edges are those of the unstrained bulk crystals in HSE06, plus any spin–orbit shift, lined up by the atoms' potentials in each slab's middle, and followed to the interface along any field there. The spin–orbit shifts of PbSe are HSE06's own, on that build. They're how far the whole zone's edges move, against the mean potential, when the coupling is turned on.", "check_against_measurements": {"summary": "The barriers were compared with published measurements on 249 pairs, whatever face was measured and with a pair's two barriers related by its measured gap, and were 0.45 eV off for electrons and 0.53 for holes (root mean square), with the largest misses on wide gaps. Their differences between two substrates under one metal beat predicting none, though for electrons only narrowly without the gaps of over 5 eV, but those between two metals on one substrate didn't: they were 0.44 eV off against 0.38, though 70% of those measured at 0.2 eV or more had the right sign. The works were compared with those of 62 pairs, mostly from liquid drops on ceramics or glass and then raised by 28% (the median by which the solid metals' calculated surface energies exceed their liquids' measured surface tensions), and were 0.76 J/m² too high on average, most of all on nitrides, SiC and diamond, and their differences were worse than predicting none (1.04 against 0.54 J/m²). The dipole is unchecked. Where two metals' barriers were calculated to differ by 0.65 eV or more, the measured difference was typically a third of that, so a ranking of metals is the calculation's, and may not hold in real contacts. The 25 electron barriers that were calculated at 0.6 eV or less, with 1.5 eV or more for holes, were 0.5 eV too low on average. About a fifth of the library was added after this comparison: most of its magnets, ordered alloys and semimetals, every crystal of over 24 atoms, and those with Pr, Nd or a noble gas. Eleven electron barriers with those metals, seven of them Cr's, were then 0.77 eV off, or 0.43 without Cr on BN, which was 2.2 eV too low. Three more were stopped unfinished.", "properties": {"electron barrier": {"bar": "missed, with an error in a change of substrate of 0.63 eV, against a bar of 0.40 and 1.31 for predicting no change", "least_change_taken_as_resolved": "0.65 eV"}, "hole barrier": {"bar": "missed, with an error in a change of substrate of 0.80 eV, against a bar of 0.40 and 1.71 for predicting no change", "least_change_taken_as_resolved": "0.8 eV"}}, "failed": {"a barrier's change between two metals on one substrate": "an error of 0.44 eV, against a bar of 0.40 and 0.38 for predicting no change", "work of separation": "an error in a change of 1.04 J/m², against a bar of 0.45 and 0.54 for predicting no change"}}, "known_limit": "Against measurements of liquid metals on crystals with a gap, this method's works of separation did worse than predicting no change. They are those of ideal, clean faces, and can be many times the measured ones, above all on diamond, SiC and nitrides. Our DFT code often warns that a k-mesh, which is shifted off Γ, lacks the crystal's symmetry. For 107 bulk crystals with that warning, the HSE06 gaps were within 0.1 eV of VASP's. Its effect on the slabs is untested.", "warnings": ["Nothing tests how far the two crystals would react in time, or whether this interface could be grown. Other faces, endings or oxygen contents can give very different values."], "caution": "Some of these results are doubtful; see the notes after them.", "substrate": {"formula": "PbSe", "space_group": "Fm-3m", "lattice_lengths_A": [6.145, 6.145, 6.145], "face": "(111)", "cells_in_the_ending": 2, "outer_planes_before_relaxing": "Pb, Se₂ at 1.8 Å", "on_the_relaxed_bare_face": "each element's outermost atom lies at a depth of 0.0 Å for Pb and 1.3 Å for Se", "hse06_gap_eV": 0.15, "r2scan_rvv10_gap_without_spin_orbit_coupling_eV": 0.57, "spin_orbit_coupling_included": true, "bare_ionisation_energy_eV": 4.08, "bare_electron_affinity_eV": 3.93}, "film": {"formula": "ThIr5", "space_group": "P6/mmm", "lattice_lengths_A": [5.281, 5.281, 4.333], "face": "(10-10)", "cells_in_the_ending": 1, "outer_planes_before_relaxing": "ThIr, Ir at 1.5 Å, Ir₂ at 2.3 Å", "on_the_relaxed_bare_face": "each element's outermost atom lies at a depth of 0.0 Å for Ir and 0.1 Å for Th", "note": "The lattice lengths are the unstrained crystal's, and the bare levels the strained film's.", "bare_work_function_eV": 3.63}, "fit": "3 cells of ThIr₅(10-10) on 4 of PbSe(111), with [0001] along [1-10], in 65.4 Å² and 110 atoms; the film is strained by +0.3% and −5.0% in the plane and +3.1% along its normal", "values": {"electron_barrier_eV": null, "hole_barrier_eV": null, "work_of_separation_J_per_m2": 1.77, "shortest_distance_across_A": 2.39, "interface_dipole_eV": null}, "standard_errors": {"electron_barrier_eV": null, "hole_barrier_eV": null, "interface_dipole_eV": null}, "definitions": {"electron_barrier_eV": "The substrate's conduction edge less the Fermi level.", "hole_barrier_eV": "The Fermi level less the substrate's valence edge.", "work_of_separation_J_per_m2": "The energy to part the interface into two relaxed slabs, with the film still strained.", "shortest_distance_across_A": "The shortest distance between an atom of the substrate and one of the film.", "interface_dipole_eV": "How far joining raises the film's levels against the substrate's, from where a common vacuum level puts them.", "standard_errors": "Rough allowances for tied endings, a field in a slab, charge in r²SCAN's bands or a semimetal's gap on the k-mesh. They aren't statistical, and leave out the method's own error."}, "search": ["the learned potential PET-MAD, with D3's dispersion, relaxed 32 placings of 2 pairs of endings, and has a work of separation of 1.73 J/m² for this one", "PbSe(111) is made neutral by a partly filled outer plane, and ends, before relaxing and in 2 cells of its face, in Pb, Se₂ at 1.8 Å", "ThIr₅ ends, before relaxing and in one cell of its face, in ThIr, Ir at 1.5 Å, Ir₂ at 2.3 Å"], "other_endings": null, "bonding": "shortest distance across 2.39 Å (Ir–Se, the film's atom first); contacts within 1.17 times their covalent radii and 0.7 Å of both atoms' shortest: Ir–Se 1.5 per nm² at 2.39 Å, Ir–Pb 3.1 per nm² at 2.62–2.68 Å, Th–Se 4.6 per nm² at 2.93–3.23 Å", "structure": {"cell_A": [[-2.173, 3.763, 0.0], [-13.036, -7.526, 0.0], [0.0, 0.0, 51.84]], "symbols": "Pb Se Se Pb Pb Se Se Pb Pb Se Se Pb Pb Se Se Pb Pb Se Se Pb Pb Se Se Pb Pb Se Se Pb Pb Se Se Pb Pb Se Se Pb Pb Se Se Pb Pb Se Se Pb Pb Se Se Pb Pb Se Se Pb Pb Se Se Pb Ir Ir Ir Ir Th Ir Ir Ir Ir Ir Th Ir Ir Ir Ir Ir Th Ir Ir Ir Ir Ir Th Ir Ir Ir Ir Ir Th Ir Ir Ir Ir Ir Th Ir Ir Ir Ir Ir Th Ir Ir Ir Ir Ir Th Ir Ir Ir Ir Ir Th Ir", "substrate_atoms": 56, "positions_from_the_learned_potential_A": [[-4.45, 2.45, 6.77], [-4.28, -2.46, 8.27], [-2.26, 1.2, 8.15], [-2.18, 3.75, 10.08], [-4.4, -0.03, 9.95], [-2.12, -1.22, 11.84], [-6.57, -1.28, 11.77], [-4.35, -2.51, 13.58], [-2.17, 1.25, 13.58], [-0.0, -0.0, 15.36], [-4.35, -0.0, 15.36], [-2.17, -1.25, 17.13], [-6.52, -1.25, 17.13], [-4.35, -2.51, 18.9], [-2.17, 1.25, 18.9], [-0.0, -0.0, 20.68], [-4.35, -0.0, 20.68], [-2.17, -1.25, 22.45], [-6.52, -1.25, 22.45], [-4.35, -2.51, 24.23], [-2.17, 1.25, 24.23], [-0.14, -0.07, 26.11], [-4.38, -0.02, 25.97], [-2.26, -1.3, 27.6], [-6.52, -1.25, 27.77], [-5.57, -3.21, 29.89], [-1.34, -0.76, 30.29], [-4.51, -0.08, 30.47], [-10.97, -1.32, 6.77], [-10.8, -6.23, 8.27], [-8.78, -2.56, 8.15], [-8.7, -0.01, 10.08], [-10.92, -3.79, 9.95], [-8.64, -4.98, 11.84], [-13.09, -5.05, 11.77], [-10.86, -6.27, 13.58], [-8.69, -2.51, 13.58], [-6.52, -3.76, 15.36], [-10.86, -3.76, 15.36], [-8.69, -5.02, 17.13], [-13.04, -5.02, 17.13], [-10.86, -6.27, 18.9], [-8.69, -2.51, 18.9], [-6.52, -3.76, 20.68], [-10.86, -3.76, 20.68], [-8.69, -5.02, 22.45], [-13.04, -5.02, 22.45], [-10.86, -6.27, 24.23], [-8.69, -2.51, 24.23], [-6.47, -3.73, 25.98], [-10.81, -3.73, 25.92], [-8.37, -4.77, 29.0], [-12.76, -4.86, 27.64], [-10.77, -6.2, 29.52], [-9.7, -3.04, 31.06], [-13.62, -5.33, 30.65], [-1.54, -0.88, 45.07], [-3.73, 0.36, 44.77], [-5.94, -0.92, 44.46], [-3.71, -2.13, 44.23], [-5.85, -3.36, 42.24], [-4.61, -0.14, 42.36], [-3.66, -2.1, 40.77], [-5.99, -0.93, 40.24], [-3.81, 0.33, 39.76], [-5.85, -3.36, 39.23], [-3.7, -2.13, 37.71], [-6.8, -1.4, 37.67], [-1.52, -0.87, 36.12], [-3.93, 0.26, 35.65], [-6.14, -1.02, 35.08], [-3.81, -2.19, 34.6], [-1.63, -0.93, 33.17], [-4.66, -0.17, 33.1], [-5.88, -3.39, 45.07], [-8.07, -2.15, 44.77], [-10.29, -3.42, 44.46], [-8.05, -4.64, 44.23], [-10.19, -5.87, 42.24], [-8.96, -2.65, 42.36], [-8.01, -4.61, 40.77], [-10.33, -3.44, 40.24], [-8.16, -2.18, 39.76], [-10.19, -5.87, 39.23], [-8.06, -4.65, 37.74], [-11.1, -3.89, 37.65], [-5.96, -3.43, 36.08], [-8.35, -2.3, 35.73], [-10.46, -3.52, 34.83], [-8.08, -4.66, 34.49], [-5.73, -3.31, 32.85], [-8.65, -2.48, 33.14], [-10.23, -5.9, 45.07], [-12.42, -4.65, 44.77], [-1.59, 1.59, 44.46], [-12.4, -7.15, 44.23], [-1.5, -0.85, 42.24], [-13.3, -5.16, 42.36], [-12.35, -7.12, 40.77], [-1.64, 1.58, 40.24], [-12.5, -4.69, 39.76], [-1.5, -0.85, 39.23], [-12.36, -7.13, 37.71], [-2.44, 1.11, 37.66], [-10.19, -5.87, 35.95], [-12.58, -4.74, 35.73], [-1.7, 1.54, 35.06], [-12.36, -7.12, 34.54], [-10.18, -5.86, 32.73], [-13.02, -5.0, 33.18]], "relaxed_positions_A": [[-4.45, 2.45, 6.77], [-4.28, -2.46, 8.27], [-2.26, 1.2, 8.15], [-2.18, 3.75, 10.08], [-4.4, -0.03, 9.95], [-2.12, -1.22, 11.84], [-6.57, -1.28, 11.77], [-4.35, -2.51, 13.58], [-2.17, 1.25, 13.58], [0.0, 0.0, 15.36], [-4.35, 0.0, 15.36], [-2.17, -1.25, 17.13], [-6.52, -1.25, 17.13], [-4.35, -2.51, 18.9], [-2.17, 1.25, 18.9], [0.0, 0.0, 20.68], [-4.35, 0.0, 20.68], [-2.17, -1.25, 22.45], [-6.52, -1.25, 22.45], [-4.35, -2.51, 24.23], [-2.17, 1.25, 24.23], [-0.12, -0.08, 26.14], [-4.46, -0.07, 26.01], [-2.36, -1.37, 27.76], [-6.56, -1.28, 27.7], [-4.78, -2.75, 29.75], [-0.99, -0.55, 30.19], [-4.11, 0.15, 30.27], [-10.97, -1.32, 6.77], [-10.8, -6.23, 8.27], [-8.78, -2.56, 8.15], [-8.7, -0.01, 10.08], [-10.92, -3.79, 9.95], [-8.64, -4.98, 11.84], [-13.09, -5.05, 11.77], [-10.86, -6.27, 13.58], [-8.69, -2.51, 13.58], [-6.52, -3.76, 15.36], [-10.86, -3.76, 15.36], [-8.69, -5.02, 17.13], [-13.04, -5.02, 17.13], [-10.86, -6.27, 18.9], [-8.69, -2.51, 18.9], [-6.52, -3.76, 20.68], [-10.86, -3.76, 20.68], [-8.69, -5.02, 22.45], [-13.04, -5.02, 22.45], [-10.86, -6.27, 24.23], [-8.69, -2.51, 24.23], [-6.5, -3.75, 25.94], [-10.76, -3.7, 25.98], [-8.21, -4.72, 28.8], [-12.83, -4.91, 27.44], [-10.44, -6.01, 29.75], [-8.4, -2.33, 30.65], [-13.34, -5.17, 30.49], [-1.66, -0.96, 45.04], [-3.85, 0.29, 44.74], [-6.06, -0.99, 44.44], [-3.83, -2.2, 44.21], [-5.97, -3.43, 42.21], [-4.74, -0.21, 42.33], [-3.79, -2.17, 40.74], [-6.11, -1.0, 40.22], [-3.94, 0.25, 39.73], [-5.97, -3.43, 39.21], [-3.86, -2.21, 37.6], [-7.03, -1.53, 37.55], [-1.67, -0.95, 36.05], [-3.94, 0.25, 35.45], [-6.1, -1.0, 34.87], [-3.85, -2.2, 34.29], [-1.54, -0.87, 33.04], [-4.62, -0.14, 32.88], [-6.01, -3.46, 45.04], [-8.2, -2.22, 44.74], [-10.41, -3.5, 44.44], [-8.18, -4.71, 44.21], [-10.32, -5.94, 42.21], [-9.08, -2.72, 42.33], [-8.13, -4.68, 40.74], [-10.46, -3.51, 40.22], [-8.28, -2.25, 39.73], [-10.32, -5.94, 39.21], [-8.1, -4.66, 37.57], [-11.22, -3.95, 37.66], [-5.95, -3.42, 35.85], [-8.27, -2.25, 35.38], [-10.45, -3.51, 35.03], [-8.14, -4.68, 34.3], [-5.9, -3.39, 32.71], [-9.15, -2.76, 32.88], [-10.35, -5.97, 45.04], [-12.54, -4.73, 44.74], [-1.72, 1.52, 44.44], [-12.52, -7.22, 44.21], [-1.63, -0.92, 42.21], [-13.43, -5.23, 42.33], [-12.48, -7.19, 40.74], [-1.77, 1.51, 40.22], [-12.63, -4.76, 39.73], [-1.63, -0.92, 39.21], [-12.53, -7.22, 37.66], [-2.68, 0.98, 37.61], [-10.3, -5.93, 36.09], [-12.61, -4.76, 35.66], [-1.72, 1.53, 35.11], [-12.42, -7.15, 34.51], [-10.3, -5.93, 32.84], [-13.25, -5.12, 33.11]], "largest_force_eV_per_A": 0.078}, "notes_on_the_results": {"warnings": ["PbSe's bare levels, and so the dipole, are those of its partly filled plane, and may be far from a real surface's. So may the line-up, where the crystals hardly bond.", "Spin–orbit coupling may close or invert PbSe's gap, so its edges may be out by a few tenths of an eV.", "The joined cell has rearranged, moving an atom of Pb in PbSe by 3.0 Å, and another search could end elsewhere.", "In the joined cell, through much of the slab of ThIr₅, some distances between neighbours have changed by about 0.3 Å beyond any strain, so it may no longer have the structure that is named.", "The comparison with measurements had no search of the whole zone, and took every spin–orbit shift from r²SCAN, so it doesn't test how the edges of PbSe are found here."], "why_null": "Values of electron_barrier_eV, hole_barrier_eV, interface_dipole_eV and other_endings that aren't known to be sound are left out."}, "run_times": ["structure search with the learned potential PET-MAD and D3 (110 atoms): 186 s on 16 vCPUs (Intel Xeon).", "r²SCAN+rVV10 potentials and edges of a bulk crystal in our DFT code (2 atoms): 4 s on 16 vCPUs (AMD EPYC).", "HSE06 band edges of a bulk crystal in our DFT code (2 atoms): 6 s on 16 vCPUs (AMD EPYC).", "r²SCAN+rVV10 relaxation of a slab in our DFT code, 5 runs (54 to 110 atoms): 69 to 2,076 s each on 16 vCPUs (AMD EPYC, Intel Xeon).", "r²SCAN+rVV10 single point of a slab in our DFT code, 5 runs (54 to 110 atoms): 57 to 587 s each on 16 vCPUs (AMD EPYC, Intel Xeon).", "HSE06 band edges of PbSe, at listed points and over the zone, in our DFT code (2 atoms): 9 s on 16 vCPUs (Intel Xeon).", "HSE06 band edges of PbSe over the zone, without and with spin–orbit coupling, each started from r²SCAN, in our DFT code (2 atoms): 41 s on 16 vCPUs (Intel Xeon)."]}